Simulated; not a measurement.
{"material": "Fm-3m TiC(100) on P4₃2₁2 SiO₂(001)", "family": "metals on semiconductors and insulators", "design": {"substrate": "SiO2 P4_32_12", "film": "TiC", "fit": 1}, "method": "One abrupt interface between two stoichiometric slabs in vacuum, at 0 K, with the film strained to the substrate. Indices are on the axes of each space group's standard setting. Each crystal was relaxed beforehand in r²SCAN+rVV10 in VASP. The learned potential PET-MAD ranked its faces and endings, and with D3 chose the arrangement, and but for magnetic metals and some other magnets set the film's thinning and inner displacements and each slab's far face, which DFT holds as they are. r²SCAN+rVV10 in our DFT code (PAW, 480 eV, dipole correction) relaxed up to 6 Å on each side of the interface, and the same atoms of each slab alone, for up to three pairs of endings. The values are those of the pair with the highest work of separation less the cost of its two cuts, which is the potential's less what the bare slabs gain in DFT. That pair's bare substrate is then looked up in a table, made once beforehand, of the slabs that this library's calculations relaxed for the same cut of that face. The lowest in the same cell and on the same k-mesh is taken, unless one on another mesh, or in a smaller cell that tiles this one, is clearly lower. Any with more paired anions is passed over. The table's slab is run as it stands, in this cell and on this k-mesh, and here it's 0.47 J/m² lower than the search's own. So the work of separation, the substrate's bare levels and the dipole are that slab's. The bare film is the search's own, and may not be its lowest. The field that carries the joined cell's band edges to the interface is still fitted with the search's own slab. Band edges are those of the unstrained bulk crystals in HSE06, plus any spin–orbit shift, lined up by the atoms' potentials in each slab's middle, and followed to the interface along any field there.", "check_against_measurements": {"summary": "The barriers were compared with published measurements on 249 pairs, whatever face was measured and with a pair's two barriers related by its measured gap, and were 0.45 eV off for electrons and 0.53 for holes (root mean square), with the largest misses on wide gaps. Their differences between two substrates under one metal beat predicting none, though for electrons only narrowly without the gaps of over 5 eV, but those between two metals on one substrate didn't: they were 0.44 eV off against 0.38, though 70% of those measured at 0.2 eV or more had the right sign. The works were compared with those of 62 pairs, mostly from liquid drops on ceramics or glass and then raised by 28% (the median by which the solid metals' calculated surface energies exceed their liquids' measured surface tensions), and were 0.76 J/m² too high on average, most of all on nitrides, SiC and diamond, and their differences were worse than predicting none (1.04 against 0.54 J/m²). The dipole is unchecked. Where two metals' barriers were calculated to differ by 0.65 eV or more, the measured difference was typically a third of that, so a ranking of metals is the calculation's, and may not hold in real contacts. The 25 electron barriers that were calculated at 0.6 eV or less, with 1.5 eV or more for holes, were 0.5 eV too low on average. About a fifth of the library was added after this comparison: most of its magnets, ordered alloys and semimetals, every crystal of over 24 atoms, and those with Pr, Nd or a noble gas. Eleven electron barriers with those metals, seven of them Cr's, were then 0.77 eV off, or 0.43 without Cr on BN, which was 2.2 eV too low. Three more were stopped unfinished.", "properties": {"electron barrier": {"bar": "missed, with an error in a change of substrate of 0.63 eV, against a bar of 0.40 and 1.31 for predicting no change", "least_change_taken_as_resolved": "0.65 eV"}, "hole barrier": {"bar": "missed, with an error in a change of substrate of 0.80 eV, against a bar of 0.40 and 1.71 for predicting no change", "least_change_taken_as_resolved": "0.8 eV"}}, "failed": {"a barrier's change between two metals on one substrate": "an error of 0.44 eV, against a bar of 0.40 and 0.38 for predicting no change", "work of separation": "an error in a change of 1.04 J/m², against a bar of 0.45 and 0.54 for predicting no change"}}, "known_limit": "Against measurements of liquid metals on crystals with a gap, this method's works of separation did worse than predicting no change. They are those of ideal, clean faces, and can be many times the measured ones, above all on diamond, SiC and nitrides.", "warnings": ["Only those faces of SiO₂ that have small cells were tried, so it may have one of lower energy.", "This form of SiO₂ is keatite, and not cristobalite.", "Nothing tests how far the two crystals would react in time, or whether this interface could be grown. Other faces, endings or oxygen contents can give very different values."], "caution": "Some of these results are doubtful; see the notes after them.", "substrate": {"formula": "SiO2", "space_group": "P4_32_12", "lattice_lengths_A": [7.518, 7.518, 8.595], "face": "(001)", "cells_in_the_ending": 1, "outer_planes_before_relaxing": "O, O at 0.5 Å, O at 0.8 Å, Si₃ at 1.3 Å (the cut goes through a plane of O₂, and leaves it partly filled, with O)", "on_the_relaxed_bare_face": "each element's outermost atom lies at a depth of 0.0 Å for O and 1.1 Å for Si", "hse06_gap_eV": 7.59, "r2scan_rvv10_gap_without_spin_orbit_coupling_eV": 6.26, "spin_orbit_coupling_included": false, "bare_ionisation_energy_eV": 9.69, "bare_electron_affinity_eV": 2.1}, "film": {"formula": "TiC", "space_group": "Fm-3m", "lattice_lengths_A": [4.326, 4.326, 4.326], "face": "(100)", "cells_in_the_ending": 1, "outer_planes_before_relaxing": "TiC, TiC at 2.2 Å", "on_the_relaxed_bare_face": "each element's outermost atom lies at a depth of 0.0 Å for C and 0.1 Å for Ti", "note": "The lattice lengths are the unstrained crystal's, and the bare levels the strained film's.", "bare_work_function_eV": 4.58}, "fit": "13 cells of TiC(100) on 2 of SiO₂(001), with [05-1] along [110], in 113.0 Å² and 318 atoms; the film is strained by −3.6% and −3.6% in the plane and +1.8% along its normal", "values": {"electron_barrier_eV": 4.21, "hole_barrier_eV": 3.38, "work_of_separation_J_per_m2": 0.81, "shortest_distance_across_A": 1.87, "interface_dipole_eV": -1.72}, "standard_errors": {}, "definitions": {"electron_barrier_eV": "The substrate's conduction edge less the Fermi level.", "hole_barrier_eV": "The Fermi level less the substrate's valence edge.", "work_of_separation_J_per_m2": "The energy to part the interface into two relaxed slabs, with the film still strained.", "shortest_distance_across_A": "The shortest distance between an atom of the substrate and one of the film.", "interface_dipole_eV": "How far joining raises the film's levels against the substrate's, from where a common vacuum level puts them."}, "search": ["the learned potential PET-MAD, with D3's dispersion, relaxed 32 placings of 2 pairs of endings, and has a work of separation of 1.52 J/m² for this one, against its own bare slabs", "SiO₂ ends, before relaxing and in one cell of its face, in O, O at 0.5 Å, O at 0.8 Å, Si₃ at 1.3 Å (the cut goes through a plane of O₂, and leaves it partly filled, with O)", "TiC ends, before relaxing and in one cell of its face, in TiC, TiC at 2.2 Å"], "other_endings": ["with SiO₂ ending in O, O at 0.5 Å, O at 0.9 Å, Si₃ at 1.3 Å (the cut goes through a plane of O₂, and leaves it partly filled, with O), the search's own cells rank 0.14 J/m² behind in the same DFT, and that pair was taken no further"], "bonding": "shortest distance across 1.87 Å (Ti–O, the film's atom first); contacts within 1.17 times their covalent radii and 0.7 Å of both atoms' shortest: Ti–O 5.3 per nm² at 1.87–2.60 Å, C–Si 3.5 per nm² at 1.94–2.04 Å, Ti–Si 0.9 per nm² at 2.56 Å", "structure": {"cell_A": [[7.518, 7.518, 0.0], [-7.518, 7.518, 0.0], [0.0, 0.0, 44.8]], "symbols": "O O O Si Si Si O O O O O O Si Si Si O O O O O O Si Si Si O O O O O O Si Si Si O O O O O O Si Si Si O O O O O O Si Si Si O O O O O O Si Si Si O O O O O O Si Si Si O O O O O O Si Si Si O O O O O O Si Si Si O O O O O O Si Si Si O O O O O O Si Si Si O O O O O O Si Si Si O O O O O O Si Si Si O O O O O O Si Si Si O O O O O O Si Si Si O O O O O O Si Si Si O O O O O O Si Si Si O O O Ti C Ti C Ti C Ti C Ti C Ti C Ti C Ti C Ti C Ti C Ti C Ti C Ti C Ti C Ti C Ti C Ti C Ti C Ti C Ti C Ti C Ti C Ti C Ti C Ti C Ti C Ti C Ti C Ti C Ti C Ti C Ti C Ti C Ti C Ti C Ti C Ti C Ti C Ti C Ti C Ti C Ti C Ti C Ti C Ti C Ti C Ti C Ti C Ti C Ti C Ti C Ti C Ti C Ti C Ti C Ti C Ti C Ti C Ti C Ti C Ti C Ti C Ti C Ti C Ti C Ti C Ti C Ti C Ti C Ti C Ti C Ti C Ti C Ti C Ti C Ti C Ti C Ti C", "substrate_atoms": 162, "positions_from_the_learned_potential_A": [[5.37, 6.28, 6.82], [0.96, 2.48, 8.22], [0.59, 6.91, 7.19], [1.91, 6.71, 8.0], [6.45, 6.85, 7.73], [-0.5, 9.76, 8.56], [-1.3, 8.42, 8.26], [-4.71, 7.92, 8.46], [2.41, 5.28, 8.42], [-0.75, 13.52, 9.15], [-1.44, 10.87, 9.22], [-4.31, 10.45, 9.44], [-4.64, 8.92, 9.77], [3.01, 4.48, 9.74], [-1.5, 12.34, 9.94], [4.44, 5.11, 10.15], [-3.36, 8.39, 10.6], [-5.97, 8.61, 10.66], [1.93, 4.71, 10.91], [-0.71, 12.24, 11.35], [-0.89, 8.42, 11.47], [-2.45, 8.42, 11.91], [0.64, 0.65, 11.92], [0.75, 5.07, 11.95], [0.88, 6.63, 12.35], [4.7, 7.08, 12.73], [-2.73, 9.73, 12.8], [1.02, 1.55, 13.2], [0.94, 4.2, 13.27], [4.64, 4.65, 13.65], [4.66, 6.2, 14.06], [-3.12, 10.64, 14.07], [1.32, 2.86, 14.08], [2.87, 2.88, 14.5], [3.32, 6.58, 14.88], [5.97, 6.49, 14.95], [-2.21, 10.25, 15.35], [0.44, 2.82, 15.42], [0.89, 6.64, 15.8], [2.44, 6.62, 16.21], [6.88, 6.88, 16.22], [-0.9, 9.96, 16.23], [-0.88, 8.41, 16.65], [-4.7, 7.95, 17.02], [2.73, 5.31, 17.1], [-1.02, 13.49, 17.49], [-0.94, 10.84, 17.57], [-4.64, 10.39, 17.95], [-4.66, 8.84, 18.36], [3.12, 4.4, 18.37], [-1.32, 12.18, 18.38], [-2.87, 12.16, 18.8], [-3.32, 8.46, 19.17], [-5.97, 8.54, 19.25], [2.21, 4.78, 19.64], [-0.44, 12.22, 19.72], [-0.89, 8.4, 20.09], [-2.45, 8.45, 20.5], [0.66, 0.68, 20.54], [0.9, 5.14, 20.48], [0.93, 6.68, 20.92], [4.64, 6.89, 21.13], [-2.7, 9.92, 21.1], [1.11, 1.69, 21.74], [0.92, 4.26, 21.8], [-2.16, 12.15, 22.37], [5.1, 6.21, 22.52], [-2.83, 10.68, 22.5], [1.54, 3.01, 22.58], [3.12, 3.22, 22.85], [3.95, 6.32, 23.64], [6.41, 7.11, 22.9], [-1.97, 9.81, 23.55], [0.85, 3.15, 24.03], [1.31, 5.88, 23.95], [2.73, 6.35, 24.67], [-0.08, 14.91, 24.11], [-0.94, 9.38, 24.69], [-0.55, 7.74, 24.79], [-3.76, 8.53, 24.79], [-0.17, 13.61, 25.03], [-2.14, 6.28, 6.82], [0.96, 10.0, 8.22], [0.59, 14.43, 7.19], [-5.6, 6.71, 8.0], [-1.06, 6.85, 7.73], [-0.5, 2.24, 8.56], [6.21, 8.42, 8.26], [2.8, 7.92, 8.46], [-5.11, 5.28, 8.42], [-0.75, 6.01, 9.15], [-1.44, 3.35, 9.22], [3.2, 10.45, 9.44], [2.87, 8.92, 9.77], [3.01, 12.0, 9.74], [-1.5, 4.82, 9.94], [-3.08, 5.11, 10.15], [4.16, 8.39, 10.6], [1.55, 8.61, 10.66], [1.93, 12.23, 10.91], [-0.71, 4.72, 11.35], [-0.89, 0.9, 11.47], [5.07, 8.42, 11.91], [0.64, 8.17, 11.92], [0.75, 12.59, 11.95], [0.88, 14.15, 12.35], [-2.82, 7.08, 12.73], [4.78, 9.73, 12.8], [1.02, 9.06, 13.2], [0.94, 11.71, 13.27], [-2.88, 4.65, 13.65], [-2.86, 6.2, 14.06], [4.4, 10.64, 14.07], [1.32, 10.38, 14.08], [2.87, 10.4, 14.5], [-4.2, 6.58, 14.88], [-1.55, 6.49, 14.95], [-2.21, 2.73, 15.35], [0.44, 10.33, 15.42], [-6.63, 6.64, 15.8], [-5.08, 6.62, 16.21], [-0.64, 6.88, 16.22], [-0.9, 2.44, 16.23], [-0.88, 0.89, 16.65], [2.82, 7.95, 17.02], [-4.78, 5.31, 17.1], [-1.02, 5.97, 17.49], [-0.94, 3.32, 17.57], [2.88, 10.39, 17.95], [2.86, 8.84, 18.36], [-4.4, 4.4, 18.37], [-1.32, 4.66, 18.38], [-2.87, 4.64, 18.8], [4.2, 8.46, 19.17], [1.55, 8.54, 19.25], [2.21, 12.3, 19.64], [-0.44, 4.7, 19.72], [6.63, 8.4, 20.09], [5.07, 8.34, 20.51], [0.65, 8.21, 20.54], [0.91, 12.59, 20.56], [-6.61, 6.64, 20.94], [-3.04, 7.25, 21.44], [4.7, 9.52, 21.55], [1.02, 9.1, 21.84], [0.96, 11.71, 21.94], [-2.96, 4.57, 22.02], [-2.76, 6.09, 22.54], [-3.09, 3.1, 22.71], [1.33, 10.37, 22.81], [2.89, 10.43, 23.25], [-3.77, 6.17, 23.84], [-1.17, 6.31, 22.81], [-2.0, 2.91, 23.9], [0.43, 10.18, 24.18], [-6.02, 7.47, 23.69], [-4.72, 7.26, 24.62], [-0.26, 6.21, 24.14], [-0.59, 3.05, 24.77], [-0.42, 1.28, 24.86], [2.35, 7.84, 25.1], [-0.91, 4.91, 24.89], [-1.85, 9.58, 37.86], [-3.0, 11.32, 37.98], [-3.0, 11.32, 35.73], [-1.85, 9.58, 35.76], [-1.85, 9.58, 33.56], [-3.01, 11.32, 33.57], [-3.01, 11.31, 31.37], [-1.85, 9.58, 31.35], [-1.86, 9.58, 29.25], [-3.02, 11.31, 29.11], [-3.0, 11.35, 26.94], [-1.74, 9.65, 26.41], [1.62, 11.89, 37.86], [0.47, 13.63, 37.98], [0.47, 13.63, 35.73], [1.62, 11.89, 35.76], [1.62, 11.89, 33.56], [0.46, 13.63, 33.57], [0.47, 13.63, 31.37], [1.62, 11.89, 31.37], [1.62, 11.92, 29.19], [0.48, 13.63, 29.2], [0.41, 13.58, 26.81], [1.62, 11.88, 26.99], [1.04, 9.0, 37.86], [-0.11, 10.74, 37.98], [-0.11, 10.74, 35.73], [1.04, 9.0, 35.76], [1.04, 9.0, 33.56], [-0.11, 10.74, 33.57], [-0.11, 10.74, 31.38], [1.04, 9.0, 31.38], [1.04, 9.0, 29.21], [-0.13, 10.73, 29.18], [-0.07, 10.76, 27.07], [1.03, 9.04, 27.11], [-2.43, 6.69, 37.86], [-3.58, 8.42, 37.98], [-3.58, 8.42, 35.73], [-2.43, 6.69, 35.76], [-2.43, 6.69, 33.56], [-3.58, 8.42, 33.57], [-3.59, 8.43, 31.36], [-2.43, 6.69, 31.36], [-2.43, 6.72, 29.15], [-3.58, 8.43, 29.14], [-3.55, 8.48, 26.66], [-2.42, 6.7, 26.97], [-3.0, 3.8, 37.86], [-4.16, 5.53, 37.98], [-4.16, 5.53, 35.73], [-3.01, 3.8, 35.76], [-3.0, 3.8, 33.56], [-4.16, 5.53, 33.57], [-4.15, 5.54, 31.37], [-3.0, 3.8, 31.36], [-2.99, 3.81, 29.19], [-4.17, 5.55, 29.13], [-4.15, 5.51, 27.03], [-3.01, 3.8, 26.98], [3.94, 8.42, 37.86], [2.78, 10.16, 37.98], [2.78, 10.16, 35.73], [3.93, 8.42, 35.76], [3.94, 8.42, 33.56], [2.78, 10.16, 33.57], [2.78, 10.17, 31.37], [3.94, 8.42, 31.38], [3.92, 8.41, 29.22], [2.78, 10.17, 29.18], [2.79, 10.17, 27.07], [3.99, 8.43, 27.1], [3.36, 5.53, 37.86], [2.2, 7.27, 37.98], [2.2, 7.27, 35.73], [3.36, 5.53, 35.76], [3.36, 5.53, 33.56], [2.2, 7.27, 33.57], [2.19, 7.27, 31.38], [3.35, 5.52, 31.36], [3.34, 5.53, 29.28], [2.21, 7.26, 29.21], [2.2, 7.37, 26.95], [3.31, 5.52, 26.35], [0.47, 6.11, 37.86], [-0.69, 7.85, 37.98], [-0.69, 7.85, 35.73], [0.46, 6.11, 35.76], [0.47, 6.11, 33.56], [-0.69, 7.85, 33.57], [-0.69, 7.84, 31.37], [0.46, 6.11, 31.37], [0.47, 6.11, 29.17], [-0.71, 7.86, 29.16], [-0.66, 7.82, 27.0], [0.48, 6.13, 27.03], [-0.11, 3.22, 37.86], [-1.27, 4.95, 37.98], [-1.27, 4.95, 35.73], [-0.11, 3.22, 35.76], [-0.11, 3.22, 33.56], [-1.27, 4.95, 33.57], [-1.27, 4.96, 31.36], [-0.11, 3.22, 31.34], [-0.11, 3.22, 29.18], [-1.26, 4.95, 29.16], [-1.29, 4.98, 26.92], [-0.15, 3.18, 26.71], [6.83, 7.85, 37.86], [-1.85, 2.06, 37.98], [-1.85, 2.06, 35.73], [6.83, 7.84, 35.76], [6.83, 7.84, 33.56], [-1.85, 2.06, 33.57], [-1.85, 2.07, 31.37], [6.83, 7.85, 31.38], [6.85, 7.82, 29.21], [-1.84, 2.07, 29.19], [-1.88, 2.02, 27.12], [6.8, 7.79, 27.16], [-1.27, 12.47, 37.86], [5.09, 6.69, 37.98], [5.09, 6.69, 35.73], [-1.27, 12.47, 35.76], [-1.27, 12.47, 33.56], [5.09, 6.69, 33.57], [5.1, 6.69, 31.38], [-1.28, 12.47, 31.38], [-1.28, 12.46, 29.19], [5.07, 6.67, 29.19], [5.1, 6.69, 27.09], [-1.32, 12.43, 27.1], [-4.74, 10.16, 37.86], [1.62, 4.38, 37.98], [1.62, 4.38, 35.73], [-4.74, 10.16, 35.76], [-4.74, 10.16, 33.56], [1.62, 4.38, 33.57], [1.61, 4.37, 31.37], [-4.75, 10.16, 31.36], [-4.73, 10.14, 29.1], [1.63, 4.37, 29.09], [1.62, 4.38, 26.96], [-4.76, 10.17, 26.98], [-5.32, 7.27, 37.86], [1.04, 1.48, 37.98], [1.04, 1.48, 35.73], [-5.32, 7.27, 35.76], [-5.32, 7.27, 33.56], [1.04, 1.48, 33.57], [1.05, 1.49, 31.37], [-5.31, 7.27, 31.34], [-5.31, 7.28, 29.21], [1.05, 1.47, 29.09], [0.98, 1.44, 26.92], [-5.32, 7.21, 26.49]], "relaxed_positions_A": [[5.37, 6.28, 6.82], [0.96, 2.48, 8.22], [0.59, 6.91, 7.19], [1.91, 6.71, 8.0], [6.45, 6.85, 7.73], [-0.5, 9.76, 8.56], [-1.3, 8.42, 8.26], [-4.71, 7.92, 8.46], [2.41, 5.28, 8.42], [-0.75, 13.52, 9.15], [-1.44, 10.87, 9.22], [-4.31, 10.45, 9.44], [-4.64, 8.92, 9.77], [3.01, 4.48, 9.74], [-1.5, 12.34, 9.94], [4.44, 5.11, 10.15], [-3.36, 8.39, 10.6], [-5.97, 8.61, 10.66], [1.93, 4.71, 10.91], [-0.71, 12.24, 11.35], [-0.89, 8.42, 11.47], [-2.45, 8.42, 11.91], [0.64, 0.65, 11.92], [0.75, 5.07, 11.95], [0.88, 6.63, 12.35], [4.7, 7.08, 12.73], [-2.73, 9.73, 12.8], [1.02, 1.55, 13.2], [0.94, 4.2, 13.27], [4.64, 4.65, 13.65], [4.66, 6.2, 14.06], [-3.12, 10.64, 14.07], [1.32, 2.86, 14.08], [2.87, 2.88, 14.5], [3.32, 6.58, 14.88], [5.97, 6.49, 14.95], [-2.21, 10.25, 15.35], [0.44, 2.82, 15.42], [0.89, 6.64, 15.8], [2.44, 6.62, 16.21], [6.88, 6.88, 16.22], [-0.9, 9.96, 16.23], [-0.88, 8.41, 16.65], [-4.7, 7.95, 17.02], [2.73, 5.31, 17.1], [-1.02, 13.49, 17.49], [-0.94, 10.84, 17.57], [-4.64, 10.39, 17.95], [-4.66, 8.84, 18.36], [3.12, 4.4, 18.37], [-1.32, 12.18, 18.38], [-2.87, 12.16, 18.8], [-3.32, 8.46, 19.17], [-5.97, 8.54, 19.25], [2.21, 4.78, 19.64], [-0.44, 12.22, 19.72], [-0.89, 8.4, 20.09], [-2.45, 8.47, 20.5], [0.66, 0.68, 20.54], [0.9, 5.13, 20.49], [0.93, 6.68, 20.92], [4.64, 6.89, 21.13], [-2.7, 9.95, 21.07], [1.12, 1.68, 21.73], [0.92, 4.26, 21.81], [-2.15, 12.14, 22.38], [5.1, 6.21, 22.52], [-2.82, 10.68, 22.48], [1.54, 3.01, 22.57], [3.12, 3.21, 22.85], [3.96, 6.32, 23.64], [6.41, 7.11, 22.89], [-1.97, 9.76, 23.5], [0.86, 3.13, 24.02], [1.32, 5.87, 23.96], [2.73, 6.35, 24.67], [-0.1, 14.93, 24.12], [-0.94, 9.36, 24.66], [-0.55, 7.73, 24.79], [-3.76, 8.53, 24.8], [-0.18, 13.63, 25.05], [-2.14, 6.28, 6.82], [0.96, 10.0, 8.22], [0.59, 14.43, 7.19], [-5.6, 6.71, 8.0], [-1.06, 6.85, 7.73], [-0.5, 2.24, 8.56], [6.21, 8.42, 8.26], [2.8, 7.92, 8.46], [-5.11, 5.28, 8.42], [-0.75, 6.01, 9.15], [-1.44, 3.35, 9.22], [3.2, 10.45, 9.44], [2.87, 8.92, 9.77], [3.01, 12.0, 9.74], [-1.5, 4.82, 9.94], [-3.08, 5.11, 10.15], [4.16, 8.39, 10.6], [1.55, 8.61, 10.66], [1.93, 12.23, 10.91], [-0.71, 4.72, 11.35], [-0.89, 0.9, 11.47], [5.07, 8.42, 11.91], [0.64, 8.17, 11.92], [0.75, 12.59, 11.95], [0.88, 14.15, 12.35], [-2.82, 7.08, 12.73], [4.78, 9.73, 12.8], [1.02, 9.06, 13.2], [0.94, 11.71, 13.27], [-2.88, 4.65, 13.65], [-2.86, 6.2, 14.06], [4.4, 10.64, 14.07], [1.32, 10.38, 14.08], [2.87, 10.4, 14.5], [-4.2, 6.58, 14.88], [-1.55, 6.49, 14.95], [-2.21, 2.73, 15.35], [0.44, 10.33, 15.42], [-6.63, 6.64, 15.8], [-5.08, 6.62, 16.21], [-0.64, 6.88, 16.22], [-0.9, 2.44, 16.23], [-0.88, 0.89, 16.65], [2.82, 7.95, 17.02], [-4.78, 5.31, 17.1], [-1.02, 5.97, 17.49], [-0.94, 3.32, 17.57], [2.88, 10.39, 17.95], [2.86, 8.84, 18.36], [-4.4, 4.4, 18.37], [-1.32, 4.66, 18.38], [-2.87, 4.64, 18.8], [4.2, 8.46, 19.17], [1.55, 8.54, 19.25], [2.21, 12.3, 19.64], [-0.44, 4.7, 19.72], [6.63, 8.4, 20.09], [5.07, 8.33, 20.51], [0.65, 8.21, 20.54], [0.91, 12.59, 20.56], [-6.61, 6.64, 20.94], [-3.03, 7.28, 21.45], [4.7, 9.52, 21.54], [1.03, 9.1, 21.83], [0.96, 11.71, 21.94], [-2.99, 4.59, 21.98], [-2.77, 6.09, 22.53], [-3.1, 3.11, 22.68], [1.32, 10.37, 22.8], [2.89, 10.43, 23.23], [-3.78, 6.18, 23.83], [-1.17, 6.28, 22.82], [-2.0, 2.96, 23.87], [0.42, 10.18, 24.18], [-6.04, 7.52, 23.69], [-4.74, 7.28, 24.61], [-0.25, 6.2, 24.14], [-0.59, 3.06, 24.75], [-0.49, 1.3, 24.86], [2.35, 7.84, 25.11], [-0.88, 4.89, 24.92], [-1.85, 9.58, 37.9], [-3.0, 11.32, 38.02], [-3.0, 11.32, 35.77], [-1.85, 9.58, 35.79], [-1.85, 9.58, 33.59], [-3.0, 11.32, 33.61], [-3.01, 11.31, 31.41], [-1.85, 9.58, 31.37], [-1.85, 9.57, 29.3], [-3.01, 11.31, 29.12], [-3.0, 11.35, 26.96], [-1.73, 9.65, 26.41], [1.62, 11.9, 37.9], [0.47, 13.63, 38.02], [0.47, 13.63, 35.77], [1.62, 11.9, 35.79], [1.62, 11.9, 33.59], [0.47, 13.63, 33.61], [0.47, 13.63, 31.4], [1.63, 11.9, 31.4], [1.63, 11.92, 29.23], [0.49, 13.63, 29.22], [0.42, 13.59, 26.82], [1.64, 11.88, 26.99], [1.05, 9.0, 37.9], [-0.11, 10.74, 38.02], [-0.11, 10.74, 35.77], [1.04, 9.0, 35.79], [1.05, 9.0, 33.59], [-0.11, 10.74, 33.61], [-0.11, 10.74, 31.42], [1.04, 9.01, 31.41], [1.04, 9.01, 29.24], [-0.12, 10.74, 29.2], [-0.07, 10.76, 27.1], [1.05, 9.05, 27.12], [-2.42, 6.69, 37.9], [-3.58, 8.43, 38.02], [-3.58, 8.43, 35.77], [-2.42, 6.69, 35.79], [-2.42, 6.69, 33.59], [-3.58, 8.43, 33.61], [-3.59, 8.43, 31.4], [-2.42, 6.69, 31.39], [-2.43, 6.72, 29.17], [-3.57, 8.43, 29.16], [-3.54, 8.48, 26.66], [-2.41, 6.7, 26.98], [-3.0, 3.8, 37.9], [-4.16, 5.54, 38.02], [-4.16, 5.53, 35.77], [-3.0, 3.8, 35.79], [-3.0, 3.8, 33.59], [-4.16, 5.54, 33.61], [-4.15, 5.54, 31.42], [-3.0, 3.81, 31.39], [-2.99, 3.81, 29.23], [-4.16, 5.56, 29.15], [-4.14, 5.52, 27.05], [-3.01, 3.8, 26.99], [3.94, 8.43, 37.9], [2.78, 10.16, 38.02], [2.78, 10.16, 35.77], [3.94, 8.43, 35.79], [3.94, 8.43, 33.59], [2.78, 10.16, 33.61], [2.78, 10.17, 31.4], [3.94, 8.43, 31.42], [3.92, 8.41, 29.25], [2.79, 10.17, 29.22], [2.8, 10.18, 27.1], [3.99, 8.44, 27.12], [3.36, 5.53, 37.9], [2.2, 7.27, 38.02], [2.2, 7.27, 35.77], [3.36, 5.53, 35.79], [3.36, 5.53, 33.59], [2.2, 7.27, 33.61], [2.19, 7.27, 31.41], [3.35, 5.53, 31.38], [3.35, 5.54, 29.31], [2.21, 7.26, 29.23], [2.2, 7.36, 26.96], [3.32, 5.54, 26.4], [0.47, 6.11, 37.9], [-0.69, 7.85, 38.02], [-0.69, 7.85, 35.77], [0.47, 6.11, 35.79], [0.47, 6.11, 33.59], [-0.69, 7.85, 33.61], [-0.69, 7.84, 31.41], [0.46, 6.11, 31.4], [0.47, 6.1, 29.19], [-0.7, 7.87, 29.18], [-0.65, 7.84, 27.02], [0.48, 6.14, 27.05], [-0.11, 3.22, 37.9], [-1.27, 4.96, 38.02], [-1.27, 4.96, 35.77], [-0.11, 3.22, 35.79], [-0.11, 3.22, 33.59], [-1.27, 4.96, 33.61], [-1.27, 4.96, 31.39], [-0.1, 3.22, 31.37], [-0.12, 3.22, 29.23], [-1.26, 4.95, 29.18], [-1.28, 4.98, 26.95], [-0.14, 3.17, 26.74], [6.83, 7.85, 37.9], [-1.85, 2.07, 38.02], [-1.84, 2.06, 35.77], [6.83, 7.85, 35.79], [6.83, 7.85, 33.59], [-1.85, 2.07, 33.61], [-1.84, 2.06, 31.41], [6.83, 7.85, 31.41], [6.86, 7.83, 29.23], [-1.83, 2.08, 29.22], [-1.87, 2.02, 27.13], [6.79, 7.8, 27.17], [-1.27, 12.47, 37.9], [5.09, 6.69, 38.02], [5.09, 6.69, 35.77], [-1.27, 12.47, 35.79], [-1.27, 12.47, 33.59], [5.09, 6.69, 33.61], [5.1, 6.69, 31.42], [-1.27, 12.47, 31.41], [-1.27, 12.46, 29.21], [5.07, 6.67, 29.2], [5.1, 6.69, 27.09], [-1.31, 12.44, 27.1], [-4.74, 10.16, 37.9], [1.62, 4.38, 38.02], [1.62, 4.38, 35.77], [-4.74, 10.16, 35.79], [-4.74, 10.16, 33.59], [1.62, 4.38, 33.61], [1.62, 4.37, 31.41], [-4.74, 10.16, 31.39], [-4.72, 10.15, 29.12], [1.63, 4.38, 29.11], [1.62, 4.38, 26.99], [-4.76, 10.17, 26.97], [-5.32, 7.27, 37.9], [1.05, 1.49, 38.02], [1.05, 1.49, 35.77], [-5.32, 7.27, 35.79], [-5.32, 7.27, 33.59], [1.04, 1.49, 33.61], [1.05, 1.49, 31.41], [-5.31, 7.27, 31.37], [-5.31, 7.27, 29.25], [1.06, 1.47, 29.11], [1.01, 1.45, 26.98], [-5.31, 7.2, 26.5]], "largest_force_eV_per_A": 0.025}, "notes_on_the_results": {"warnings": ["The slab of SiO₂ carries a field, by which its levels are put 0.19 eV higher at the interface than in its middle. The values are less sure for that.", "Alone, the slab of SiO₂ has states deep in its gap, as a face that isn't fully reconstructed does. Its bare levels, the dipole and the work may therefore be far from a real surface's, and so may the line-up where the crystals hardly bond.", "The joined cell has rearranged, moving an atom of O in SiO₂ by 1.6 Å, and another search could end elsewhere.", "Alone, the slab of SiO₂ has rearranged, moving an atom of O by 2.6 Å. Its bare levels are that slab's, and the work is measured against it.", "The method joins the film to the table's slab again only where under 0.5 J/m² of work is left, so this joined cell is the search's own, and may not be the lowest. A lower one would have a higher work, and could have another line-up and dipole.", "The comparison with measurements had each search's own bare slabs and joined cell, so it doesn't test a work that is found this way."]}, "run_times": ["structure search with the learned potential PET-MAD and D3 (318 atoms): 1,509 s on 16 vCPUs (AMD EPYC).", "r²SCAN+rVV10 potentials and edges of a bulk crystal in our DFT code (36 atoms): 17 s on 16 vCPUs (Intel Xeon).", "HSE06 band edges of a bulk crystal in our DFT code (36 atoms): 9 s on 60 vCPUs (AMD EPYC).", "r²SCAN+rVV10 relaxation of a slab in our DFT code, 5 runs (156 to 318 atoms): 152 to 814 s each on 16 vCPUs (AMD EPYC, Intel Xeon).", "r²SCAN+rVV10 single point of a slab in our DFT code, 2 runs (318 atoms): 397 to 567 s each on 60 vCPUs (AMD EPYC).", "r²SCAN+rVV10 single point of a slab in our DFT code, 3 runs (156 to 162 atoms): 81 to 423 s each on 16 vCPUs (AMD EPYC, Intel Xeon).", "r²SCAN+rVV10 single point of the table's slab in our DFT code (162 atoms): 402 s on 16 vCPUs (Intel Xeon).", "HSE06 band edges of SiO₂, at listed points and over the zone, in our DFT code (36 atoms): 16 s on 16 vCPUs (AMD EPYC)."]}